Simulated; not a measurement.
{"film": "amorphous In–Sn oxide (In:Sn = 9:1)", "defect": "an oxygen vacancy", "series": "Oxygen vacancies in amorphous In–Sn oxide (In:Sn = 9:1), from site to site", "method": "Plane-wave PAW DFT in our DFT code, at the one k-point (¼, ¼, ¼) and at the film's own fixed lattice. r²SCAN found the structures, with the middle of a smooth cutoff at 330 eV in the searches and then at 540 eV. HSE06, DD-PBE0 and HISS are single points at those structures, at 510 eV. DD-PBE0 has 1/ε∞ = 0.242 of exact exchange, by the film's calculated ε∞, and HISS is a double range-separated hybrid. An even number of electrons was relaxed without spin, and then tested for a lower magnetic state in r²SCAN, but in the hybrids only at saddles with a narrow gap. \"HSE06, relaxed\" is no single point, but has each structure converged again in HSE06. At each charge DFT relaxed starting structures about the site, and for a full shell that stayed there a learned potential proposed more. The lowest form at the site was taken, which needn't be the lowest in the cell. Where hops were searched, it then settled, step by step, into any lower minimum that it reaches with its electrons kept, either over less than 0.2 eV or, if that minimum is no hop away, by a way no higher than its lowest hop. Values are for the settled form unless they say otherwise. A vacancy lies at that O site of the perfect film which is left over when all O are matched to those by the least movement, so it can move while trapped electrons stay on some of the same metals. An ionised one often settles at another site, and its main level then includes that move. Annealing, which wasn't done, would let an ionised one find lower sites and the glass close up further about it, and so raise its levels. Where no other start held two electrons, some moved metals or an O by 1 to 3 Å to make room for them, and how fast such a form arises is unknown. A hop moves an O or H by over 1.5 Å to another site, or changes what an H is bonded to. It keeps any trapped electrons at every minimum and saddle on its way, and in r²SCAN has a barrier back of at least 0.15 eV. Its barrier is r²SCAN's highest saddle over the start, with no zero-point energy or correction for images. Where it has several, those within 0.1 eV of that one were tested too, and some lower ones, as where its prefactor is large. Its rate adds the waiting time over any of them that lengthens the wait by a quarter or more in some method. An untested one may still be the slowest. A rate is along that one way, and counts no time in any minimum but the start. A hop's end may fall further. A single hop may be undone, so these aren't the activation energies of diffusion. Climbing-image nudged elastic bands (NEBs) ran towards the likeliest neighbouring minima. A saddle was sought at each hump, and any that converged was relaxed down both sides, until saddles, or NEBs with no hump, joined the two ends, or a few rounds had run. The lowest hops found are given, with each sort of end in turn. Rates are from harmonic transition-state theory with quantum modes and no thermal expansion, times Skodje and Truhlar's tunnelling factor for a parabolic barrier. A prefactor is one saddle's rate divided by exp(−barrier/kT), so it includes the zero-point energy, which the barrier leaves out. Every method's rate has r²SCAN's prefactor, in which any other mode within 15 cm⁻¹ of zero counts as 15. The modes are the whole cell's, at the lower cutoff. Structures and charges are r²SCAN's. A metal counts as bonded to O and to H within 2.65 and 2.45 Å for In and 2.6 and 2.35 Å for Sn. A bond to O is broken or made if it passes that by 0.15 Å on both sides. Coordinates are in Å from the O, the vacant site, the H or the middle of two H.", "film's_making": "The film is modelled by 6 cubic and periodic cells of 153 atoms, with no surface and no hydrogen of their own. They're fully oxidised (In at +3, Sn at +4), so no cation dopes them, and they have no carriers. A learned potential cooled each from a melt, at 30 K/ps from 1,900 to 700 K, at no pressure. Its cations began mixed at random, and cells so small can't show whether they would separate. 6 more of this film's cells were dropped for beginning to crystallise. r²SCAN relaxed the cells to zero pressure, though a cube keeps a shear stress, mostly of 1 to 2 GPa, and aged them: it put a vacancy (neutral, and +2) or a proton at each O, or a hydride beside each metal atom, relaxed, undid that and relaxed again, and kept forms that were over 0.04 eV lower with no O–O or metal–metal bond. A wider search can still find lower ones. A sputtered or ALD film isn't made so, and its structure may differ.", "known_errors": "A random sample of defects was repeated, across some tens of amorphous oxides of In or Sn with various other cations. At the same structures, 55 r²SCAN barriers differed in VASP by 0.04 eV (root mean square; 5% of their mean). Against the RPA at the same structures, 227 barriers differed by 14% of their mean in r²SCAN, 8% in HSE06, 7% in DD-PBE0 and 18% in HISS (root mean squares). On average r²SCAN's were 7% lower, and HISS's 7% higher. The following tests are of the same methods in amorphous In–Ga–Zn oxides, and not in this film. At 34 sites r²SCAN's search was repeated with twice the effort and another seed. Of their 50 lowest barriers, 37 stayed within 0.05 eV. The rest moved by a median of 24%, and three several-fold, mostly as the defect began in another form. At the full cutoff and with opposite finite differences, 12 hops' r²SCAN prefactors moved by 0.08 of a decade (root mean square; 20%), but the harmonic approximation itself wasn't tested. Converged again in cells eight times as large, in r²SCAN at the lower cutoff, 61 barriers moved by 0.10 eV (root mean square; 12% of their mean), and most where the defect rearranges the film widely. Nine more had saddles whose filled level lay over r²SCAN's conduction edge or within 0.3 eV of it, and at least four of those ionised. Even with their electrons kept at the defect, the nine fell by 25% on average (17% in HSE06 at those structures), and two by over 75%. ", "lab_check": "Nothing that this method gives for defects in this film has been checked against measurements. Against six measured amorphous oxides with Sn or Mg, HSE06's gaps were on average 31% too narrow, and HISS's and DD-PBE0's 12 and 15% off (root mean squares). What follows is of the same method in oxides of In, Ga and Zn alone. We found no measured barrier or rate that is known to be this defect's, so these values are unchecked. Models of films' anneals and transistors' drift that were built on like calculations have missed their tests against measurements.", "cell": {"atoms": "In54 Sn6 O93", "side_Å": 12.59, "film's_density_g/cm³": 6.94}, "site": "cell 2, site 64 (In2Sn), an O that was chosen at random, apart from its cell's others, but its defect then led to a lower form of the cell, in which it needn't be a typical one", "charges": [{"charge": "+2", "start": {"vacant_O_site_in_the_perfect_film,_which_isn't_the_chosen_one": {"its_metals_(and_how_many_O_each_has)": "In at 2.09 Å (6 O), In at 2.17 Å (5 O), In at 2.19 Å (6 O)", "Bader_charge_e": -1.24, "electron's_potential_energy_over_the_mean_at_O_eV": 0.54}}, "search": "24 relaxations at neighbouring places, 37 NEBs and 35 saddles", "hops": [{"hop": "the vacancy moves", "saddles_on_the_way": 1, "film's_change": {"furthest_move": "O by 1.65 Å", "move_over_0.5_Å": "4 O", "bonds_broken": "6 In–O", "bonds_made": "5 In–O and 1 Sn–O"}, "saddle": {"its_unstable_mode_moves_most": "O", "moving_O's_metals": "In at 2.06 Å (5 O), In at 2.15 Å (6 O)", "atoms_within_3.5_Å_of_the_moving_O_xyz": "O 0.00 0.00 0.00; In -1.29 -1.59 0.21; In 1.97 -0.83 0.26; O 0.01 1.65 2.01; O 0.38 -2.42 1.35; In 1.07 2.59 0.41; O 2.03 -0.39 -1.97; In -1.95 1.82 1.06; In 0.12 -1.05 -2.78; O -0.38 -2.64 -1.42; In 0.04 -0.49 3.01; O -0.89 0.82 -2.89; O -0.95 3.04 -0.26; O 2.15 -0.62 2.48; O -2.86 -1.32 -1.20", "imaginary_wavenumber_cm⁻¹": 61}, "end": {"metals_about_the_emptied_site": "In4"}, "end_over_the_start_eV": {"r²SCAN": 0.18, "HSE06": 0.26, "DD-PBE0": 0.26, "HISS": 0.38, "HSE06, relaxed": 0.27}, "barrier_eV": {"r²SCAN": 0.43, "HSE06": 0.53, "DD-PBE0": 0.52, "HISS": 0.67, "HSE06, relaxed": 0.51}, "barrier's_range_across_methods": {"eV": 0.25, "percent_of_their_mean": 46}, "zero-point_change_eV": -0.03, "rates": {"100 °C": {"prefactor_THz": 67.0, "log10_of_the_rate_per_second": {"r²SCAN": 8.1, "HSE06": 6.7, "DD-PBE0": 6.7, "HISS": 4.8, "HSE06, relaxed": 7.0}, "range_in_decades": 3.3}, "250 °C": {"prefactor_THz": 59.0, "log10_of_the_rate_per_second": {"r²SCAN": 9.7, "HSE06": 8.7, "DD-PBE0": 8.7, "HISS": 7.3, "HSE06, relaxed": 8.9}, "range_in_decades": 2.4}, "400 °C": {"prefactor_THz": 56.0, "log10_of_the_rate_per_second": {"r²SCAN": 10.6, "HSE06": 9.8, "DD-PBE0": 9.8, "HISS": 8.7, "HSE06, relaxed": 9.9}, "range_in_decades": 1.8}}}, {"hop": "the vacancy moves", "saddles_on_the_way": 3, "film's_change": {"furthest_move": "O by 2.63 Å", "move_over_0.5_Å": "8 O", "bonds_broken": "5 In–O and 1 Sn–O", "bonds_made": "7 In–O and 1 Sn–O"}, "saddle": {"its_unstable_mode_moves_most": "O", "moving_O's_metals": "Sn at 1.98 Å (5 O), In at 2.09 Å (6 O)", "atoms_within_3.5_Å_of_the_moving_O_xyz": "O 0.00 0.00 0.00; Sn -1.04 1.26 1.12; In 0.81 -1.90 0.36; O -1.81 2.01 -0.65; O 0.36 1.04 2.65; O 1.44 -1.94 -1.67; In -0.40 2.05 -2.29; In 2.67 1.58 -0.09; O -1.28 -2.69 0.99; O 1.22 2.78 -1.13; In -2.46 -2.06 -0.54; O 1.31 -1.96 2.41; O 0.90 0.79 -3.25", "imaginary_wavenumber_cm⁻¹": 94}, "end": {"metals_about_the_emptied_site": "In2Sn"}, "end_over_the_start_eV": {"r²SCAN": 1.03, "HSE06": 0.97, "DD-PBE0": 0.98, "HISS": 0.97, "HSE06, relaxed": 0.95}, "barrier_eV": {"r²SCAN": 1.19, "HSE06": 1.13, "DD-PBE0": 1.14, "HISS": 1.15, "HSE06, relaxed": 1.13}, "barrier's_range_across_methods": {"eV": 0.06, "percent_of_their_mean": 5}, "zero-point_change_eV": 0.02, "rates": {"100 °C": {"prefactor_THz": 2.6, "log10_of_the_rate_per_second": {"r²SCAN": -3.6, "HSE06": -2.8, "DD-PBE0": -2.9, "HISS": -3.1, "HSE06, relaxed": -2.8}, "range_in_decades": 0.8}, "250 °C": {"prefactor_THz": 3.0, "log10_of_the_rate_per_second": {"r²SCAN": 1.1, "HSE06": 1.6, "DD-PBE0": 1.5, "HISS": 1.4, "HSE06, relaxed": 1.6}, "range_in_decades": 0.6}, "400 °C": {"prefactor_THz": 3.1, "log10_of_the_rate_per_second": {"r²SCAN": 3.6, "HSE06": 4.0, "DD-PBE0": 4.0, "HISS": 3.9, "HSE06, relaxed": 4.1}, "range_in_decades": 0.4}}}, {"hop": "the vacancy moves", "saddles_on_the_way": 2, "film's_change": {"furthest_move": "O by 2.65 Å", "move_over_0.5_Å": "9 O and 3 In", "bonds_broken": "9 In–O", "bonds_made": "9 In–O and 1 Sn–O"}, "saddle": {"its_unstable_mode_moves_most": "O", "moving_O's_metals": "In at 2.09 Å (5 O), In at 2.19 Å (6 O), In at 2.59 Å (6 O)", "atoms_within_3.5_Å_of_the_moving_O_xyz": "O 0.00 0.00 0.00; In 0.23 -1.10 -1.76; In -0.96 -1.66 1.04; In -0.31 2.34 -1.05; O 0.57 1.01 -2.53; O -1.18 -0.40 2.65; O 2.84 -0.55 -0.61; O -0.30 -2.90 -0.57; In 2.45 -1.09 1.47; O -2.85 -1.17 0.20; O -0.77 2.86 0.92; In -1.73 1.56 2.20; O -1.66 -0.82 -2.70; In 1.41 2.61 1.45; O 1.77 2.74 -0.65; O 0.78 -2.54 2.11; In 2.66 1.24 -1.78", "imaginary_wavenumber_cm⁻¹": 98}, "end": {"metals_about_the_emptied_site": "In4"}, "end_over_the_start_eV": {"r²SCAN": 0.78, "HSE06": 0.61, "DD-PBE0": 0.63, "HISS": 0.46, "HSE06, relaxed": 0.64}, "barrier_eV": {"r²SCAN": 1.32, "HSE06": 1.22, "DD-PBE0": 1.23, "HISS": 1.16, "HSE06, relaxed": 1.22}, "barrier's_range_across_methods": {"eV": 0.16, "percent_of_their_mean": 13}, "zero-point_change_eV": 0.05, "rates": {"100 °C": {"prefactor_THz": 0.95, "log10_of_the_rate_per_second": {"r²SCAN": -5.8, "HSE06": -4.5, "DD-PBE0": -4.6, "HISS": -3.7, "HSE06, relaxed": -4.5}, "range_in_decades": 2.1}, "250 °C": {"prefactor_THz": 1.2, "log10_of_the_rate_per_second": {"r²SCAN": -0.6, "HSE06": 0.4, "DD-PBE0": 0.2, "HISS": 0.9, "HSE06, relaxed": 0.3}, "range_in_decades": 1.5}, "400 °C": {"prefactor_THz": 1.3, "log10_of_the_rate_per_second": {"r²SCAN": 2.3, "HSE06": 3.0, "DD-PBE0": 2.9, "HISS": 3.4, "HSE06, relaxed": 3.0}, "range_in_decades": 1.2}}}]}, {"charge": "0", "start": {"vacant_O_site_in_the_perfect_film": {"its_metals_(and_how_many_O_each_has)": "Sn at 2.06 Å (6 O), In at 2.10 Å (6 O), In at 2.17 Å (6 O)", "Bader_charge_e": -1.31, "electron's_potential_energy_over_the_mean_at_O_eV": 0.49}, "trapped_electrons": {"of_the_highest_filled_level": "Sn with 4 O has 26% (and gains 0.95 e), In with 5 O has 7% (and gains 0.18 e)", "closest_of_those_metals": "Sn–In at 3.37 Å, against 3.82 in the perfect film"}}, "search": "13 relaxations at neighbouring places, 4 NEBs and 5 saddles", "ionising": "It can give electrons to the conduction band. In r²SCAN the lowest such way found has its top 0.11 eV over the start. That is only an upper bound, and has no rate, since the band lies well over its true edge at this k-point.", "hops": "None with a converged saddle and its electrons trapped all the way was found within about 3.5 eV, which doesn't show that there is none.", "notes": ["The search went on past any minimum in which its electrons stayed on the same two metals, or in the same lone pair of a Sn, Sb or Ge, and counted that as its own site."]}], "note_on_the_runs": "A run of rough relaxations has up to four, with the time of all and the steps of the longest.", "run_times": ["rough r²SCAN relaxations of a search, in our DFT code, 23 runs (152 atoms): 137 to 1,667 s each on 4 vCPUs (AMD EPYC, Intel Xeon).", "rough r²SCAN bands, with their saddles and descents, in our DFT code, 87 runs (152 atoms): 193 to 6,162 s each on 4 vCPUs (AMD EPYC, Intel Xeon).", "r²SCAN saddle search and single point, in our DFT code, 4 runs (152 atoms): 229 to 614 s each on 8 vCPUs (Intel Xeon).", "single points in HSE06, DD-PBE0, HISS, with the search for lower states, in our DFT code, 6 runs (152 atoms): 39 to 86 s each on one H100.", "HSE06 saddle search and single point, in our DFT code, 3 runs (152 atoms): 27 to 48 s each on one H100.", "r²SCAN relaxation and single point, in our DFT code, 3 runs (152 atoms): 214 to 386 s each on 8 vCPUs (Intel Xeon).", "HSE06 relaxation and single point, in our DFT code, 3 runs (152 atoms): 23 to 30 s each on one H100.", "the whole cell's rough r²SCAN force constants, by finite differences, in our DFT code, 4 runs (152 atoms): 168 to 206 s each on one H100."]}